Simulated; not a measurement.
{"formula": "PbAc2Si2S8", "space_group": "Cc", "property": "orbital make-up of the electronic states", "method": {"name": "r²SCAN+rVV10, with Löwdin's projections of the states", "program": "our DFT code", "known_error": "In our tests on 61 crystals, our DFT code and VASP agreed within 0.05 eV on a centre and 1 point on a share nine times in ten, but another choice of orbitals often changes a share by 10 to 60% of itself, and typically moves a centre by 0.1 eV, or by 0.3 for an early metal's d and 0.7 for a metal's p."}, "notes": ["Our DFT code projects the states on free atoms' orbitals, made orthogonal by Löwdin's method, and our own script averages over energy, so counts and shares are approximate.", "A shell's centre is the mean energy of the middle 80% of its filled states, over all its element's atoms, and its marks are the means around their 10% and 90% points. Its count includes its share of the bonds, so a formally empty shell has one too.", "Energies are from the valence-band top, and states are counted down to −12 eV, or −17 for Pb 6s, Pb 6p, Ac 6d, Si 3p and S 3p. A shell may have gaps between its marks, so its centre is a mean and needn't be a level. Weight in a distant band can pull a mark far out, and the centre too.", "The shares of the highest filled and the lowest empty state are means over any states that are degenerate with them. Those within 0.3 eV can differ, since a flatter band nearby can outweigh that state.", "The rest of the states lies in shells that aren't named, such as most elements' outer s, or in no orbital, as between the atoms. Most metals' empty p shells aren't projected on, so their neighbours' counts and shares take in part of that weight.", "The d shell of Ac is wide enough to take in part of the neighbours' states, so its weight in the filled states can be too high.", "The f shell of Ac is empty in the free atom, so its count is mixed in from other states, and its weight in the filled states depends much on the projection.", "r²SCAN puts the empty f levels of Ac too low, so their share of the lowest empty states can be too high.", "These states are calculated without spin–orbit coupling, which would split Pb 6p.", "The remaining notes are on the crystal's structure and ground state.", "The gap in r²SCAN+rVV10 is typically 20 to 30% too narrow, by our tests.", "With spin–orbit coupling a gap in r²SCAN+rVV10 is usually too narrow, so it needn't be nearer the real one than the gap without."], "structure": {"cell": {"a": 15.874, "b": 9.229, "c": 10.519, "beta": 119.1}, "sites": [["Pb", "4a", 0, 0.0856, 0], ["Ac", "4a", 0.1612, 0.4344, 0.495], ["Ac", "4a", 0.3176, 0.0948, 0.9964], ["Si", "4a", 0.0688, 0.2571, 0.7292], ["Si", "4a", 0.2493, 0.242, 0.2654], ["S", "4a", 0.0846, 0.0476, 0.8188], ["S", "4a", 0.1077, 0.3266, 0.1803], ["S", "4a", 0.2103, 0.3449, 0.8043], ["S", "4a", 0.2414, 0.0244, 0.1942], ["S", "4a", 0.3216, 0.2434, 0.498], ["S", "4a", 0.3257, 0.3717, 0.1882], ["S", "4a", 0.4919, 0.1048, 0.2976], ["S", "4a", 0.4954, 0.2466, 0.9964]], "relaxed_in": "r²SCAN+rVV10", "starting_structure": "a guess, made by putting other elements into another crystal's structure, and relaxing or resizing it with learned potentials"}, "values": {"filled_shells": {"Pb 6s": {"electrons_per_atom": 2.0, "centre_eV": -6.6, "lower_mark_eV": -7.9, "upper_mark_eV": -1.2}, "Pb 6p": {"electrons_per_atom": 1.4, "centre_eV": null, "lower_mark_eV": null, "upper_mark_eV": -1.0}, "Ac 6d": {"electrons_per_atom": 1.7, "centre_eV": null, "lower_mark_eV": null, "upper_mark_eV": -0.9}, "Ac 5f": {"electrons_per_atom": 0.4, "centre_eV": -2.54, "lower_mark_eV": -9.4, "upper_mark_eV": -0.5}, "Si 3p": {"electrons_per_atom": 2.2, "centre_eV": null, "lower_mark_eV": null, "upper_mark_eV": -3.0}, "S 3p": {"electrons_per_atom": 4.6, "centre_eV": -2.06, "lower_mark_eV": -4.8, "upper_mark_eV": -0.5}}, "shares_within_0.3_eV_of_the_valence_band_top_percent": {"S 3p": 85, "Pb 6s": 5, "Ac 6d": 3, "Pb 6p": 2, "Ac 5f": 2, "Si 3p": 1, "the rest": 3}, "shares_within_0.3_eV_of_the_conduction_band_bottom_percent": {"Pb 6p": 35, "Ac 6d": 31, "S 3p": 10, "Ac 5f": 3, "Si 3p": 2, "the rest": 18}, "shares_of_the_highest_filled_state_percent": {"S 3p": 86, "Pb 6s": 5, "Ac 6d": 2, "Pb 6p": 2, "Ac 5f": 1, "Si 3p": 1, "the rest": 3}, "shares_of_the_lowest_empty_state_percent": {"Ac 6d": 38, "Pb 6p": 35, "S 3p": 6, "Ac 5f": 2, "Si 3p": 2, "the rest": 17}}, "ground_state": {"method": "r²SCAN+rVV10", "program": "our DFT code", "energy_above_hull_meV_per_atom": 0, "magnetic_order": "none"}, "notes_on_the_results": {"notes": ["Part of Pb 6p lies far down, among the s bands, which pull its lower mark down to −11.3 eV, and can pull its centre too, which comes out at −3.24 eV, so neither is given as a value.", "Part of Ac 6d lies far down, among the s bands, which pull its lower mark down to −12.4 eV, and can pull its centre too, which comes out at −3.92 eV, so neither is given as a value.", "Part of Si 3p lies far down, among the s bands, which pull its lower mark down to −12.6 eV, and can pull its centre too, which comes out at −6.59 eV, so neither is given as a value."]}, "run_times": {"this_property": ["Our DFT code, r²SCAN+rVV10 single point with density of states (26 atoms, 48 k-points, 384-point k-mesh for the density of states): 2.9 min on 16 vCPUs (AMD EPYC)."]}}